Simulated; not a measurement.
{"property": "how strain changes a point defect's energies", "host": "wurtzite AlN", "formula": "AlN", "defect": "S on a site of N paired with Si on a site of Al", "symbol": "S_N–Si_Al", "method": "Plane-wave PAW DFT, in a supercell of 300 sites with one k-point at Γ, Gaussian smearing of 0.01 eV and no symmetry, at 0 K and without vibrations, dispersion or spin–orbit coupling. Each charge starts from its own lowest site, structure and spin, which a search of many sites, rebonded shapes and random moves had found in r²SCAN and HSE06, without strain and with an older build. HSE06 relaxed the atoms to 0.005 eV/Å without strain, and to 0.01 at each strain of the series. DD-r²SCAN and r²SCAN each moved the atoms again, without strain. Each method has its own lattice and elastic constants, and its cutoff's middle is 510 eV in HSE06, 570 eV in DD-r²SCAN and 570 eV in r²SCAN. DD-r²SCAN is a dielectric-dependent global hybrid on r²SCAN, whose 23.6% of exact exchange is the inverse of r²SCAN's optical permittivity. G₀W₀ gives only the slope of the host's gap, on r²SCAN's orbitals and lattice and among 6×6×2 k-points, and warned that its gap or screening isn't converged. Each relaxed cell was searched for lower electronic states, with an open shell's net spin held. A strained one starts from the unstrained structure and magnetic order, so another form may come lower under strain. Dipoles come from the stress less the perfect supercell's, averaged over the defect's own symmetry. Charged formation energies have Kumagai and Oba's correction, with r²SCAN's static permittivity and its slope in the strain. Their dipoles take the band edge's own slope, in place of the program's estimated offset.", "known_error": "Against measurements, and as a share of their mean size, HSE06 missed the volumes of 12 dopants in Si, Ge, GaAs and diamond by 20% on average, the pressure shifts of 16 levels in Si, Ge, GaAs and InP by 19%, and the traceless dipoles of 6 defects in Si and diamond by 26%, with every clear sign right. Most of those levels' shifts are largely the band's own. No other host was checked, and so no oxide or nitride.", "definitions": "Strain and stress are positive in tension. The conventional cell's a lies along x and its b in the plane of x and y, and tensors are listed as xx, yy, zz, yz, xz and xy. The elastic dipole is minus the formation energy's slope in the strain, with the atoms' chemical potentials fixed. The relaxation volume is that energy's slope in the pressure, where 1 Å³ is 6.24 meV/GPa. It's the crystal's change of volume at a fixed number of sites. An atom's listed neighbours are only its nearest, and may leave out bonds that are over about a tenth longer. A charged defect's values depend on where its electrons go, and have the Fermi level tied to the valence band's top unless they name the conduction band. Where a strain splits either edge, dipoles and slopes take its mean, while the series takes the highest valence state and the lowest conduction one. Under biaxial strain the crystal is a film on the named plane with a free face, and under uniaxial stress a bar along the named direction with free sides, both by linear elasticity. Slopes are for the printed orientation under each equivalent plane or direction. The series takes at each sign the one that lowers the energy most, as if the defect could turn. Each charge is oriented and turned by itself, so the difference of two charges' printed slopes needn't be a level's. The values hold only for the printed form and its copies under the host's symmetry. Any form on an unlike site or along an unlike bond (basal instead of along c, or the reverse) wasn't strained, though it can lie close in energy and have slopes of the other sign.", "notes": ["At the charge +2: In the search this pair lay above its separated parts at every Fermi level, so it isn't bound, and would last only while they can't move."], "host_crystal": {"space_group": "P6_3mc", "a_b_c_Å": {"HSE06": [3.105, 3.105, 4.968], "DD-r²SCAN": [3.094, 3.094, 4.951], "r²SCAN": [3.107, 3.107, 4.979]}, "volume_per_atom_Å3": {"HSE06": 10.37, "DD-r²SCAN": 10.26, "r²SCAN": 10.41}, "bulk_modulus_GPa": {"HSE06": 212, "DD-r²SCAN": 220, "r²SCAN": 210}, "elastic_constants_in_HSE06_GPa": {"C11": 406, "C12": 140, "C13": 110, "C33": 381, "C44": 123, "C66": 133}, "band_gap_eV": {"HSE06": 5.62, "DD-r²SCAN": 6.79, "r²SCAN": 4.91}, "gap_under_pressure_meV_per_GPa": {"HSE06": 43.7, "DD-r²SCAN": 43.8, "r²SCAN": 42.1, "G₀W₀": 47.5}, "dipole_to_add_per_unit_charge_for_the_conduction_band_in_HSE06_eV": [12.2, 12.2, 4.4, 0.0, 0.0, 0.0]}, "states": [{"charge": 2, "net_spin_μB": 0, "structure_in_HSE06": {"point_group_within_0.1_Å": "m", "in_words": "One Si has 3 N at 1.73 to 1.74 Å and 1 S at 2.13 Å, and lies 0.27 Å from a site of Al, which in the perfect crystal has 4 neighbours at a mean 1.89 Å. One S has 1 Si at 2.13 Å and 3 Al at 2.24 to 2.30 Å, and lies on a site of N, which in the perfect crystal has 4 neighbours at a mean 1.89 Å. The host's other largest moves are Al by 0.47 Å, Al by 0.31 Å and Al by 0.31 Å.", "nearest_atoms_Å": ["S -0.87 -0.50 -0.37", "Si 0.87 0.50 0.37", "N 0.69 2.10 -0.28", "N 2.17 -0.45 -0.28", "N 0.69 0.40 2.10", "Al -2.71 0.52 0.38", "Al -0.91 -2.61 0.38", "Al -0.91 -0.53 -2.68"]}, "Bader_charges_and_volumes_in_HSE06": "Si +3.08 e and 3.5 Å³; S -1.68 e and 22.2 Å³; the perfect host's Al +2.48 e and 3.7 Å³; the perfect host's N -2.48 e and 17.0 Å³", "elastic_dipole_eV": {"HSE06": [7.1, 6.1, 23.1, 0.4, 0.7, 0.9], "DD-r²SCAN": [7.5, 6.4, 23.6, 0.4, 0.8, 0.9], "r²SCAN": [7.5, 6.5, 23.6, 0.4, 0.7, 0.9]}, "relaxation_volume_Å3": {"HSE06": 9.7, "DD-r²SCAN": 9.6, "r²SCAN": 10.1}, "relaxation_volume_with_the_Fermi_level_at_the_conduction_band_Å3": {"HSE06": 23.7, "DD-r²SCAN": 23.7, "r²SCAN": 23.6}, "slopes_of_the_formation_energy": {"meV_per_%_of_biaxial_strain": {"(0 0 1)": {"HSE06": 1, "DD-r²SCAN": -6, "r²SCAN": -10}}, "meV_per_%_of_strain_under_uniaxial_stress": {"[1 0 0], [1 1 0]": {"HSE06": -6, "DD-r²SCAN": -9, "r²SCAN": -10}, "[0 1 0]": {"HSE06": 13, "DD-r²SCAN": 12, "r²SCAN": 10}}}}, {"charge": 1, "net_spin_μB": 1, "structure_in_HSE06": {"point_group_within_0.04_Å": "m", "in_words": "One Si has 3 N at 1.77 to 1.78 Å and 1 S at 2.30 Å, and lies 0.57 Å from a site of Al, which in the perfect crystal has 4 neighbours at a mean 1.89 Å. One S has 3 Al at 2.23 to 2.27 Å and 1 Si at 2.30 Å, and lies 0.16 Å from a site of N, which in the perfect crystal has 4 neighbours at a mean 1.89 Å. The host's other largest moves are Al by 0.36 Å. The largest moments, in μB, are 0.32 on Si.", "nearest_atoms_Å": ["S -0.94 -0.54 -0.38", "Si 0.94 0.54 0.38", "N 0.47 2.06 -0.41", "N 2.02 -0.62 -0.41", "N 0.50 0.29 2.08", "Al -2.84 0.40 0.29", "Al -1.07 -2.66 0.29", "Al -1.07 -0.62 -2.65"]}, "Bader_charges_and_volumes_in_HSE06": "Si +2.45 e and 6.1 Å³; S -1.67 e and 22.5 Å³", "elastic_dipole_eV": {"HSE06": [10.6, 9.5, 21.7, 0.5, 0.9, 1.0], "DD-r²SCAN": [11.0, 9.8, 22.4, 0.6, 1.0, 1.0], "r²SCAN": [10.8, 9.7, 22.1, 0.5, 0.9, 0.9]}, "relaxation_volume_Å3": {"HSE06": 10.9, "DD-r²SCAN": 10.8, "r²SCAN": 11.2}, "relaxation_volume_with_the_Fermi_level_at_the_conduction_band_Å3": {"HSE06": 17.9, "DD-r²SCAN": 17.9, "r²SCAN": 18.0}, "slopes_of_the_formation_energy": {"meV_per_%_of_biaxial_strain": {"(0 0 1)": {"HSE06": -76, "DD-r²SCAN": -81, "r²SCAN": -83}}, "meV_per_%_of_strain_under_uniaxial_stress": {"[1 0 0], [1 1 0]": {"HSE06": -34, "DD-r²SCAN": -36, "r²SCAN": -37}, "[0 1 0]": {"HSE06": -12, "DD-r²SCAN": -14, "r²SCAN": -15}}}}, {"charge": 0, "net_spin_μB": 0, "structure_in_HSE06": {"point_group_within_0.1_Å": "m", "in_words": "One Si has 3 N at 1.81 to 1.82 Å and 2 Al at 2.42 Å, and lies 0.76 Å from a site of Al, which in the perfect crystal has 4 neighbours at a mean 1.89 Å. One S has 3 Al at 2.20 to 2.24 Å and 1 Si at 2.49 Å, and lies 0.16 Å from a site of N, which in the perfect crystal has 4 neighbours at a mean 1.89 Å. The host's other largest moves are Al by 0.31 Å.", "nearest_atoms_Å": ["S -1.02 -0.59 -0.40", "Si 1.02 0.59 0.39", "N 0.33 2.02 -0.47", "N 1.91 -0.72 -0.47", "N 0.41 0.24 2.07", "Al -2.92 0.34 0.25", "Al -1.16 -2.69 0.25", "Al -1.16 -0.67 -2.63", "Al 2.01 2.79 0.23", "Al 3.42 0.35 0.23"]}, "Bader_charges_and_volumes_in_HSE06": "Si +1.66 e and 8.2 Å³; S -1.66 e and 22.6 Å³", "elastic_dipole_eV": {"HSE06": [17.6, 14.5, 19.8, 1.2, 2.0, 2.7], "DD-r²SCAN": [18.2, 15.0, 20.7, 1.2, 2.2, 2.8], "r²SCAN": [17.6, 14.6, 20.2, 1.2, 2.0, 2.6]}, "relaxation_volume_Å3": {"HSE06": 13.2, "DD-r²SCAN": 13.2, "r²SCAN": 13.5}, "slopes_of_the_formation_energy": {"meV_per_%_of_biaxial_strain": {"(0 0 1)": {"HSE06": -207, "DD-r²SCAN": -215, "r²SCAN": -211}}, "meV_per_%_of_strain_under_uniaxial_stress": {"[1 0 0], [1 1 0]": {"HSE06": -93, "DD-r²SCAN": -98, "r²SCAN": -95}, "[0 1 0]": {"HSE06": -34, "DD-r²SCAN": -35, "r²SCAN": -36}}}}], "levels": [{"transition": "(+2/+1)", "above_the_valence_band_eV": {"HSE06": 4.17, "DD-r²SCAN": 4.68, "r²SCAN": 3.52}, "growth_of_its_distance_from_the_valence_band_meV_per_GPa": {"HSE06": 8, "DD-r²SCAN": 7, "r²SCAN": 7}, "growth_of_its_distance_from_the_conduction_band_meV_per_GPa": {"HSE06": 36, "DD-r²SCAN": 36, "r²SCAN": 35}}, {"transition": "(+1/0)", "above_the_valence_band_eV": {"HSE06": 4.29, "DD-r²SCAN": 4.99, "r²SCAN": 3.8}, "growth_of_its_distance_from_the_valence_band_meV_per_GPa": {"HSE06": 15, "DD-r²SCAN": 15, "r²SCAN": 14}, "growth_of_its_distance_from_the_conduction_band_meV_per_GPa": {"HSE06": 29, "DD-r²SCAN": 29, "r²SCAN": 28}}], "agreement_of_the_methods": "Each of the defect's volumes and slopes has 3 methods. Of the 18 that aren't close to zero, they differ on the sign of 1 (the biaxial slope for the charge +2 on (0 0 1)), and their range is a median 5% of the largest size. They agree on the order of the charges' volumes.", "series_in_HSE06": {"hydrostatic_pressure": {"volume_change_%": [-1.5, 0.0, 1.5], "pressure_GPa": [3.27, 0.0, -3.08], "band_gap_eV": [5.761, 5.623, 5.485], "charge_+2": {"change_in_formation_energy_meV": [194, 0, -189], "the_same_at_the_conduction_band_meV": [470, 0, -464], "mean_distance_from_Si_to_its_3_nearest_N_Å": [1.731, 1.737, 1.742], "mean_distance_from_S_to_its_1_nearest_Si_Å": [2.124, 2.132, 2.141]}, "charge_+1": {"change_in_formation_energy_meV": [219, 0, -213], "the_same_at_the_conduction_band_meV": [358, 0, -351], "mean_distance_from_Si_to_its_3_nearest_N_Å": [1.768, 1.774, 1.781], "mean_distance_from_S_to_its_3_nearest_Al_Å": [2.231, 2.241, 2.251]}, "charge_0": {"change_in_formation_energy_meV": [265, 0, -260], "mean_distance_from_Si_to_its_3_nearest_N_Å": [1.803, 1.81, 1.818], "mean_distance_from_S_to_its_3_nearest_Al_Å": [2.207, 2.216, 2.225]}, "(+2/+1)_above_the_valence_band_eV": [4.198, 4.173, 4.148], "(+1/0)_above_the_valence_band_eV": [4.336, 4.291, 4.244]}, "biaxial_strain_on_(0 0 1)": {"strain_%": [-2.0, -1.0, 0.0, 1.0, 2.0], "stress_GPa": [-10.51, -5.05, 0.0, 4.65, 8.92], "volume_change_per_unit_strain": 1.42, "band_gap_eV": [6.014, 5.84, 5.623, 5.405, 5.189], "rise_of_the_valence_top_beyond_its_mean_slope_meV": [28, -2, 0, -4, -15], "charge_+2": {"change_in_formation_energy_meV": [54, -6, 0, -8, -31], "the_same_at_the_conduction_band_meV": [837, 429, 0, -444, -898], "mean_distance_from_Si_to_its_3_nearest_N_Å": [1.727, 1.732, 1.737, 1.741, 1.746], "mean_distance_from_S_to_its_1_nearest_Si_Å": [2.111, 2.122, 2.132, 2.143, 2.155]}, "charge_+1": {"change_in_formation_energy_meV": [175, 72, 0, -81, -171], "the_same_at_the_conduction_band_meV": [566, 290, 0, -298, -604], "mean_distance_from_Si_to_its_3_nearest_N_Å": [1.765, 1.77, 1.774, 1.779, 1.783], "mean_distance_from_S_to_its_3_nearest_Al_Å": [2.22, 2.23, 2.241, 2.252, 2.264]}, "charge_0": {"change_in_formation_energy_meV": [398, 203, 0, -210, -428], "mean_distance_from_Si_to_its_3_nearest_N_Å": [1.802, 1.806, 1.81, 1.815, 1.819], "mean_distance_from_S_to_its_3_nearest_Al_Å": [2.199, 2.208, 2.216, 2.225, 2.233]}, "(+2/+1)_above_the_valence_band_eV": [4.293, 4.25, 4.173, 4.1, 4.033], "(+1/0)_above_the_valence_band_eV": [4.515, 4.422, 4.291, 4.161, 4.033]}, "uniaxial_stress_along_[1 0 0]_unless_another_is_named": {"strain_%": [-1.0, 0.0, 1.0], "stress_GPa": [-3.53, 0.0, 3.35], "volume_change_per_unit_strain": 0.51, "band_gap_eV": [5.698, 5.623, 5.544], "charge_+2": {"direction": ["[0 1 0]", null, "[1 0 0]"], "change_in_formation_energy_meV": [-15, 0, -9], "the_same_at_the_conduction_band_meV": [136, 0, -166], "mean_distance_from_Si_to_its_3_nearest_N_Å": [1.733, 1.737, 1.737], "mean_distance_from_S_to_its_1_nearest_Si_Å": [2.131, 2.132, 2.138]}, "charge_+1": {"direction": ["[0 1 0]", null, "[1 0 0]"], "change_in_formation_energy_meV": [11, 0, -35], "the_same_at_the_conduction_band_meV": [87, 0, -114], "mean_distance_from_Si_to_its_3_nearest_N_Å": [1.77, 1.774, 1.774], "mean_distance_from_S_to_its_3_nearest_Al_Å": [2.236, 2.241, 2.244]}, "charge_0": {"direction": ["[0 1 0]", null, "[1 0 0]"], "change_in_formation_energy_meV": [32, 0, -95], "mean_distance_from_Si_to_its_3_nearest_N_Å": [1.805, 1.81, 1.81], "mean_distance_from_S_to_its_3_nearest_Al_Å": [2.212, 2.216, 2.218]}, "(+2/+1)_above_the_valence_band_eV": [4.199, 4.173, 4.146], "(+1/0)_above_the_valence_band_eV": [4.312, 4.291, 4.232]}}, "run_times": ["HSE06 relaxation and search for lower states of the perfect supercell, in the DFT code (300 atoms): 30 s on one H100.", "HSE06 relaxation and search for lower states, in the DFT code, 3 runs (300 atoms): 33 to 37 s each on one H100.", "HSE06 relaxations and searches for lower states under strain of the perfect supercell, in the DFT code, 4 runs (300 atoms): 50 to 97 s each on one H200.", "HSE06 relaxations and searches for lower states under strain, in the DFT code, 3 runs (300 atoms): 188 to 225 s each on one H100.", "DD-r²SCAN relaxation and search for lower states of the perfect supercell, in the DFT code (300 atoms): 43 s on one H200.", "DD-r²SCAN relaxation and search for lower states, in the DFT code, 3 runs (300 atoms): 42 to 50 s each on one H100.", "r²SCAN relaxation and search for lower states of the perfect supercell, in the DFT code (300 atoms): 66 s on 16 vCPUs (AMD EPYC).", "r²SCAN relaxation and search for lower states, in the DFT code, 3 runs (300 atoms): 152 to 301 s each on 16 vCPUs (Intel Xeon 6975P-C)."]}